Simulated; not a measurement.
{"property": "segregation of a dopant, solute or vacancy to a planar fault", "host": "NiAl", "host_structure": "B2", "fault": "antiphase boundary on (1 1 0), with a shift of 1/2[1 -1 1]", "guest": "Ta on a site of Ni", "series": ["Guests on sites of Ni at the antiphase boundary on (1 1 0), with a shift of 1/2[1 -1 1] in B2 NiAl"], "definition": "A segregation energy is that of the cell with the guest at a site, less that with it at the reference, 11.2 Å from the fault's middle. A negative one means that the fault binds the guest. As the clean fault relaxed, its two sides moved 0.8 Å sideways from the ideal structure's.", "method": "r²SCAN, with plane waves and PAW, in a fixed periodic cell of 144 sites, in which the faults lie 24 Å apart and the guest 8.1 Å from its images. The learned potential PET-MAD, which knows no charge, relaxed 15 starts, with the guest or its neighbours pushed off each site. r²SCAN relaxed every atom, from each ideal site, keeping each start's symmetry. The plane waves faded out smoothly about a cutoff of 480 eV, with Gaussian smearing of 0.2 eV, and energies are taken to zero width. It was relaxed on 3×3×1 k-points, and its energy is on 9×8×2. The DFT code's search for lower electronic states ran on each final structure, on the coarser mesh, and included magnetic ones. PBEsol and RPBE repeated the main sites as single points on r²SCAN's structures, at 360 and 360 eV. The structures were scaled by 0.999 for PBEsol and 1.018 for RPBE, which brings the pure host to that functional's own volume. There is no spin–orbit coupling, and no vibration or temperature. Neighbours are listed out to 3.03 Å, or to 1.22 times the nearest one's distance if that is more.", "known_errors": "These segregation energies haven't been checked against measurements. Wider or longer cells, or denser k-meshes, moved the energies of ten substitutional solutes in nonmagnetic elemental metals by 0.005 eV (5%) on average, and at most by 0.02. Larger cells weren't tried in compounds. A search with three times the starts and no symmetry changed one of 13 cases drawn at random, none of them an interstitial, by over 0.01 eV. That was Ni in TiN, by 0.06, which can leave its site in several directions. A metal's expansion is an estimate, corrected by the finer mesh's stress and a guessed stiffness, and can differ by 0.05 Å from its relaxed structure's.", "segregation_energy_on_the_site_nearest_the_fault's_middle_eV": {"r2SCAN": -0.738, "PBEsol": -0.677, "RPBE": -0.586}, "agreement": "The methods agree on the sign. They span 0.152, or 23% of their mean size.", "sites": [{"height_ang": -1.04, "segregation_energy_eV": {"r2SCAN": -0.738, "PBEsol": -0.677, "RPBE": -0.586}, "r2SCAN": {"without_the_guest": {"neighbours_ang": "2 Al at 2.468, 2 Al at 2.477, 2 Al at 2.484, 1 Al at 2.497, 2 Ni at 2.673, 4 Ni at 2.864", "bader_charge_e": -1.8}, "neighbours_ang": "1 Ni at 2.538, 1 Ni at 2.544, 2 Al at 2.591, 1 Al at 2.644, 2 Al at 2.679, 2 Al at 2.697, 2 Ni at 2.838, 1 Ni at 2.845, 1 Ni at 3.059", "move_off_the_site_ang": 0.23, "segregation_on_the_coarser_mesh_eV": -0.686}}, {"height_ang": -3.07, "segregation_energy_eV": {"r2SCAN": 0.135, "PBEsol": 0.14, "RPBE": 0.131}, "r2SCAN": {"without_the_guest": {"neighbours_ang": "2 Al at 2.449, 6 Al at 2.480, 1 Ni at 2.835, 4 Ni at 2.864, 1 Ni at 2.874", "bader_charge_e": -2.0}, "neighbours_ang": "4 Al at 2.598, 2 Al at 2.615, 2 Al at 2.622, 1 Ni at 2.680, 2 Ni at 2.882, 2 Ni at 2.886, 1 Ni at 2.944", "move_off_the_site_ang": 0.09, "bader_charge_e": -1.61, "segregation_on_the_coarser_mesh_eV": 0.173}}, {"height_ang": -5.08, "segregation_energy_eV": {"r2SCAN": -0.052}, "r2SCAN": {"without_the_guest": {"neighbours_ang": "2 Al at 2.476, 6 Al at 2.484, 1 Ni at 2.835, 2 Ni at 2.864, 3 Ni at 2.874", "bader_charge_e": -1.92}, "neighbours_ang": "3 Al at 2.605, 1 Al at 2.609, 2 Al at 2.617, 2 Al at 2.632, 1 Ni at 2.763, 1 Ni at 2.860, 1 Ni at 2.867, 1 Ni at 2.876, 1 Ni at 2.882, 1 Ni at 2.906", "move_off_the_site_ang": 0.04, "bader_charge_e": -1.57, "segregation_on_the_coarser_mesh_eV": -0.023}}, {"height_ang": -9.14, "segregation_energy_eV": {"r2SCAN": -0.002}, "r2SCAN": {"without_the_guest": {"neighbours_ang": "8 Al at 2.481, 1 Ni at 2.856, 5 Ni at 2.864", "bader_charge_e": -1.93}, "neighbours_ang": "4 Al at 2.604, 2 Al at 2.617, 2 Al at 2.622, 1 Ni at 2.822, 1 Ni at 2.830, 3 Ni at 2.877, 1 Ni at 2.890", "move_off_the_site_ang": 0.01, "bader_charge_e": -1.62, "segregation_on_the_coarser_mesh_eV": 0.003}}, {"height_ang": -11.16, "role": "the reference", "stands_at_eV": 0.0, "r2SCAN": {"without_the_guest": {"neighbours_ang": "8 Al at 2.480, 6 Ni at 2.864", "bader_charge_e": -1.94}, "neighbours_ang": "4 Al at 2.603, 4 Al at 2.618, 2 Ni at 2.851, 2 Ni at 2.862, 2 Ni at 2.878", "move_off_the_site_ang": 0.01, "bader_charge_e": -1.64}}], "relaxation_volume_at_the_reference_from_the_cell's_pressure_r2SCAN_ang3": 12.2, "clean_fault_r2SCAN": {"energy_mJ_per_m2": 550, "expansion_along_the_normal_ang": 0.09, "volume_for_each_site_ang3": 11.79}, "perfect_crystal_r2SCAN": {"space_group": "Pm-3m (221)", "unstrained_cell_to_which_the_indices_refer": {"a_ang": 2.864, "b_ang": 2.864, "c_ang": 2.864, "alpha": 90.0, "beta": 90.0, "gamma": 90.0}, "bulk_modulus_at_fixed_shape_and_sites_GPa": 176}, "structures_r2SCAN": {"about": "The atoms are those nearest the guest, in Å from it, with z along the fault's normal.", "cell_ang": [[0.0, 8.1, 0.0], [-8.592, 0.0, 0.0], [-1.432, -2.842, 24.389]], "at_a_height_of_-1.04_ang": ["Ta 0.000 0.000 0.000", "Ni -1.438 -0.610 2.000", "Ni 1.449 -0.608 2.001", "Al -1.577 -2.046 -0.205", "Al 1.581 -2.043 -0.205", "Al 0.007 1.575 2.123", "Al -1.436 2.253 -0.183", "Al 1.442 2.252 -0.181", "Al -1.472 0.152 -2.254", "Al 1.476 0.152 -2.252", "Ni -2.828 0.130 -0.154", "Ni 2.833 0.130 -0.151", "Ni 0.002 -1.877 -2.138", "Ni 0.003 2.150 -2.176", "Al 0.006 -2.581 1.995", "Al -2.817 1.428 2.017", "Al 2.830 1.430 2.019", "Ni 0.005 -3.872 -0.168", "Al 0.005 -0.561 4.002", "Ni -2.886 -1.890 -2.227", "Ni 2.892 -1.889 -2.227", "Ni -2.880 2.179 -2.191", "Ni 2.883 2.178 -2.190", "Ni 0.002 0.176 -4.244", "Ni -1.461 3.537 1.986", "Ni 1.471 3.539 1.986", "Al -2.907 -2.619 2.045", "Al 2.918 -2.618 2.044", "Ni -1.441 1.476 4.051", "Ni 1.451 1.476 4.052"], "at_the_reference": ["Ta 0.000 0.000 0.000", "Al 1.510 -2.120 0.009", "Al -1.509 -2.120 0.008", "Al 1.509 2.122 0.011", "Al -1.508 2.123 0.009", "Al 1.505 0.004 -2.140", "Al -1.505 0.003 -2.141", "Al -1.498 0.004 2.148", "Al 1.500 0.005 2.148", "Ni 0.001 -2.009 -2.023", "Ni 0.001 2.012 -2.021", "Ni 0.001 -2.009 2.037", "Ni 0.000 2.013 2.037", "Ni -2.878 0.003 0.008", "Ni 2.879 0.002 0.009", "Ni 0.001 -4.049 0.008", "Ni -2.885 -2.036 -2.054", "Ni 2.886 -2.035 -2.054", "Ni 2.887 2.041 -2.055", "Ni -2.887 2.042 -2.055", "Ni -2.884 -2.036 2.070", "Ni -2.885 2.040 2.069", "Ni 2.887 -2.037 2.069", "Ni 2.889 2.040 2.069", "Ni 0.001 0.007 -4.111", "Ni 0.000 0.012 4.120"]}, "run_times": ["r²SCAN relaxation of the perfect crystal, in the DFT code (2 atoms): 16 s on 8 vCPUs (AMD EPYC).", "a search of a boundary's structures on the learned potential PET-MAD (24 atoms): 40 s on 16 vCPUs (AMD EPYC).", "r²SCAN relaxation of a fault, with single points of it and of the perfect crystal, in the DFT code (24 atoms): 543 s on 16 vCPUs (AMD EPYC).", "a search of a guest's sites and forms on the learned potential PET-MAD (144 atoms): 69 s on 16 vCPUs (Intel Xeon).", "r²SCAN runs of the wide cell without a guest, in the DFT code, 2 runs (144 atoms): 306 to 497 s each on 16 vCPUs (AMD EPYC).", "r²SCAN relaxation and single point of a guest at one site, in the DFT code, 5 runs (144 atoms): 618 to 1,053 s each on 32 vCPUs (AMD EPYC).", "PBEsol search for the perfect crystal's volume, in the DFT code (2 atoms): 5 s on 8 vCPUs (AMD EPYC).", "PBEsol single points on r²SCAN's structures, in the DFT code, 3 runs (144 atoms): 742 to 775 s each on 16 vCPUs (AMD EPYC).", "RPBE search for the perfect crystal's volume, in the DFT code (2 atoms): 7 s on 8 vCPUs (AMD EPYC).", "RPBE single points on r²SCAN's structures, in the DFT code, 3 runs (144 atoms): 665 to 995 s each on 16 vCPUs (AMD EPYC)."]}